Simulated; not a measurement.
{"formula": "BeSc6Br10", "space_group": "P-1", "property": "effective masses", "method": {"name": "r²SCAN+rVV10 without spin–orbit coupling or phonons, as the bare bands' conductivity masses, averaged over each edge's carriers at 300 K", "program": "The DFT code and BoltzTraP2 26.3.1", "known_error": "We have no test on magnets or on bands as narrow as its holes', whose masses depend strongly on the functional, and whose real carriers often hop as small polarons."}, "notes": ["A carrier's mass is the harmonic mean over directions.", "The distance to the next band is the least at one k-point, among the states within 0.1 eV of the edge.", "The moments are held in their order, which a real crystal may have lost at 300 K. Another order, even of nearly the same energy, can halve or double a heavy mass.", "The remaining notes are on the crystal's structure and ground state.", "r²SCAN+rVV10 can choose the wrong magnetic order, or give one to a crystal that really has none."], "caution": "Some of these results are doubtful; see the notes after them.", "structure": {"cell": {"a": 6.702, "b": 8.489, "c": 8.547, "alpha": 107.52, "beta": 96.95, "gamma": 104.79}, "sites": [["Be", "1a", 0, 0, 0], ["Sc", "2i", 0.0303, 0.7044, 0.9117], ["Sc", "2i", 0.1145, 0.04, 0.7499], ["Sc", "2i", 0.3599, 0.1305, 0.174], ["Br", "2i", 0.0889, 0.3696, 0.8192], ["Br", "2i", 0.2071, 0.7357, 0.647], ["Br", "2i", 0.2664, 0.0894, 0.4632], ["Br", "2i", 0.3557, 0.4541, 0.2725], ["Br", "2i", 0.4543, 0.8163, 0.0907]], "relaxed_in": "r²SCAN+rVV10", "starting_structure": "a guess, made by putting other elements into another crystal's structure, and relaxing or resizing it with learned potentials"}, "values": {"electron_mass_mₑ": 1.9, "electron_masses_by_direction_mₑ": {"at 4° from b": 1.1, "at 18° from the normal to the bc plane": 2.5, "at 7° from the normal to the ab plane": 4.8}, "electron_density_of_states_mass_mₑ": 2.6, "effective_density_of_conduction_states_at_300_K_per_cm3": 1e+20, "distance_to_the_next_conduction_band_of_its_spin_eV": 0.02, "hole_mass_mₑ": 3.4, "hole_masses_by_direction_mₑ": {"at 16° from b": 2.6, "at 10° from the normal to the bc plane": 3.1, "at 8° from c": 6.0}, "hole_density_of_states_mass_mₑ": 5.0, "effective_density_of_valence_states_at_300_K_per_cm3": 2.8e+20, "distance_to_the_next_valence_band_of_its_spin_eV": 0.01}, "ground_state": {"method": "r²SCAN+rVV10", "program": "dft", "energy_above_hull_meV_per_atom": 8, "magnetic_order": "antiferromagnetic"}, "notes_on_the_results": {"notes": ["The gap of these bands, 0.11 eV, is well under HSE06's, 0.49, so their edges may be other states than the real ones, or have other shapes.", "The magnetic cell is twice as large as the crystal's primitive cell. That folds the bands, so the next band can be the same one, brought from another wavevector.", "The remaining notes are on the crystal's structure and ground state.", "In r²SCAN+rVV10, a gap as narrow as this crystal's is often half the real one, or less."]}, "run_times": {"this_property": ["r²SCAN+rVV10 single point with band energies, 6 runs (34 atoms, 120 k-points, spin-polarised): from 52 s (bands at 31 k-points) to 9.7 min (bands at 253 k-points) on 16 vCPUs, summing to 31 min.", "BoltzTraP2, band interpolation and Boltzmann transport (34 atoms, 12 bands, 508 irreducible k-points): 5 s on 4 vCPUs (AMD EPYC).", "Together these used 8.1 vCPU-hours."]}}